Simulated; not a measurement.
{"property": "local vibrational modes of a defect", "host": "zinc-blende GaAs", "formula": "GaAs", "defect": "C on a site of As paired with Sn on a site of Ga", "symbol": "C_As–Sn_Ga", "charge": "0", "space_group_of_the_host": "F-43m", "series": ["Local modes of C on a site of As paired with another defect, in zinc-blende GaAs", "Local modes of C_As–Sn_Ga in zinc-blende GaAs, by charge", "Local modes of C_As–Sn_Ga(0) across hosts"], "method": "Every value is calculated by DFT, and not measured, in the plane-wave PAW program VASP 6.6.1, and is in the meta-GGA r²SCAN unless it's under another method's name. The cell has 64 sites, on the lattice of r²SCAN in our DFT code, with a shifted 2×2×2 k-mesh, a cutoff of 500 eV and the PAW files As_GW, C_GW_new, Ga_d_GW and Sn_d. Each run began with a rough one in PBEsol. The form and spin that it starts from were the lowest at this charge in HSE06, in a search of many sites, shapes and spins in our DFT code, on an earlier build, in which this charge is stable for some Fermi levels. That leaves out states whose carrier spreads into the host's bands. Such a search misses a lower form in about 4% of cases. r²SCAN relaxed that start, and moved the light atom (C#1) by ±0.02 Å along three axes. The other force constants began as the perfect supercell's in r²SCAN, with guessed springs for new bonds. Those that a local mode needs were then calculated, by further moves along it, until at least 95% of it lay along calculated moves. That analysis is by our own code. To compare methods, r²SCAN, the screened hybrid HSE06 and the GGAs PBEsol and RPBE were each set to relax the defect in a cell of 64 sites with one k-point, and to move it there along the highest of those modes, up to three (only the highest of a degenerate set), allowing for a small change in their shape. All keep that one lattice. Each method's own would change its values. There is no dispersion term, spin–orbit coupling, temperature or zero-point expansion of the lattice.", "lab_check": "For modes of heavier atoms, r²SCAN passed a check against 45 measured lines in semiconductors, with none in an oxide. It found no mode for one. Its harmonic values of the rest were 2.0% off on average and 9% at worst, and its changes between defects in one host were 8% off, with the right sign in 269 of the 270 that were over 3%. HSE06 was about 2% off, and PBEsol and RPBE 3 to 4% too low. Over both H and heavier atoms, 45 isotope shifts were 4.6% off. Most of the measured lines were read in abstracts, reviews and tables, and no mode in a gap of the host's bands was among them.", "known_error": "No larger cell was tried in this host. In silicon, a cell of this size with this k-mesh mostly gave wavenumbers up to 3% lower than one of 216 sites, and another structure for H beside Pt or Ag. Harder PAW files at 950 eV changed 115 defects' modes by 0.5% on average and 7% at most. Moving every atom changed three defects' by at most 0.2%. A mode near a band's edge can count as local in one cell and not in another, and one can be missed if it's weakly localised, above all in a gap, or if it lies mostly on a displaced neighbour. Under 1,000 cm⁻¹ HSE06's values, which come from its forces, are now and then rough. ", "definitions": "A local mode here lies outside the perfect crystal's phonon bands (over 1% above their top, or in a gap and 2.5% clear of them), and has at least 30% of its kinetic energy on the light atoms and their neighbours. The defect's other atoms may have modes of their own, which are given apart, and only where they were calculated and lie over 2% above the bands. The point group is that of the atoms within about 3 Å of the defect, to 0.05 Å. Modes that it makes degenerate are given as one, at their mean, since the cell's shape and its k-points can split them, and can lower the point group too. Wavenumbers are harmonic unless they're called anharmonic, and are for each element's commonest isotope. Whether a mode shows in infrared absorption or Raman scattering isn't calculated. A light atom's force constants and own wavenumbers are with every other atom held, along its three principal axes, and aren't lines of a spectrum. Its quartiles are those of the wavenumbers among which its kinetic energy along that axis is shared once all atoms move. Inside the host's bands these are rough, since they rest mostly on the perfect crystal's force constants, and are no sharp lines. A small v is a vacancy.", "structure_in_r²SCAN": {"shape": "One Sn lies 0.33 Å from a 4-fold site of Ga, with 1 C at 2.22 Å and 3 As at 2.64 Å. One C lies on a 4-fold site of As, with 3 Ga at 2.07 Å and 1 Sn at 2.22 Å. Those two atoms are 2.22 Å apart.", "point_group": "C3v", "atoms_Å": {"C#1": "0.000 0.000 0.000", "Ga#2": "-1.173 1.173 1.233", "Ga#3": "-1.172 -1.234 -1.173", "Ga#4": "1.234 1.173 -1.172", "Sn#5": "1.279 -1.280 1.279"}, "largest_force_left_eV/Å": 0.007}, "electrons_in_r²SCAN": {"net_spin_μB": 0, "least_gap_within_one_spin_at_the_k_point_eV": 1.57, "energies_of_other_net_spins_above_it_unrelaxed_with_64_sites_and_one_k_point_eV": {"2 μB": 1.56}}, "top_of_the_host's_phonon_bands_in_r²SCAN": "285 cm⁻¹, from the force constants of a perfect cell of 216 sites. Those lack the long-range field of the longest longitudinal optical waves, which may lie higher, or in a gap. Without that field a gap among the optical bands can also close, and a mode in it then isn't listed.", "local_modes": [{"r²SCAN_wavenumber_cm⁻¹": 555, "degeneracy": 2, "split_in_this_cell_into_cm⁻¹": [555, 555], "lies": "95% above the host's phonon bands", "shares_of_its_kinetic_energy": {"C#1": 0.94}, "isotopes_in_r²SCAN": [{"change": "¹³C in place of ¹²C at C#1", "wavenumber_cm⁻¹": 535, "shift_cm⁻¹": -20.5}], "by_method_with_64_sites_and_one_k_point_cm⁻¹": {"r²SCAN": 562, "HSE06": 573, "PBEsol": 558, "RPBE": 567}, "methods'_range_as_%_of_their_mean": 2.7}, {"r²SCAN_wavenumber_cm⁻¹": 542, "degeneracy": 1, "lies": "90% above the host's phonon bands", "motion": "It mainly stretches Sn#5–C#1.", "shares_of_its_kinetic_energy": {"C#1": 0.95, "Sn#5": 0.03}, "moves_for_a_longest_of_1": {"C#1": "-0.58 0.57 -0.58", "Sn#5": "0.03 -0.03 0.03"}, "changes_of_bonds_with_those_moves": {"C#1–Ga#4": -0.34, "C#1–Ga#3": -0.36, "C#1–Ga#2": -0.33, "C#1–Sn#5": 1.05}, "direction_of_C#1's_move": "1° from a ⟨111⟩ direction", "isotopes_in_r²SCAN": [{"change": "¹³C in place of ¹²C at C#1", "wavenumber_cm⁻¹": 522, "shift_cm⁻¹": -20.3}], "by_method_with_64_sites_and_one_k_point_cm⁻¹": {"r²SCAN": 523, "HSE06": 537, "PBEsol": 511, "RPBE": 521}, "methods'_range_as_%_of_their_mean": 5.0}], "light_atoms_in_r²SCAN": [{"atom": "C#1", "neighbours_Å": {"Ga#4": 2.067, "Ga#3": 2.067, "Ga#2": 2.067, "Sn#5": 2.216}, "principal_axes": [{"axis": "-0.45 -0.83 -0.34", "force_constant_eV/Å²": 12.8, "own_wavenumber_cm⁻¹": 539, "quartiles_cm⁻¹": [560, 560, 560]}, {"axis": "0.68 -0.07 -0.73", "force_constant_eV/Å²": 12.8, "own_wavenumber_cm⁻¹": 539, "quartiles_cm⁻¹": [560, 560, 560]}, {"axis": "0.58 -0.56 0.59", "force_constant_eV/Å²": 12.4, "own_wavenumber_cm⁻¹": 530, "quartiles_cm⁻¹": [540, 540, 540]}]}], "bonds_by_method_with_64_sites_and_one_k_point_Å": {"mean from C#1 to Ga#4, Ga#3 and Ga#2": {"r²SCAN": 2.065, "HSE06": 2.061, "PBEsol": 2.053, "RPBE": 2.057}}, "host_crystal": {"primitive_cell_Å": ["2.8340 -2.8341 0.0000", "-2.8340 0.0000 -2.8340", "2.8340 2.8341 0.0000"], "supercell_matrices": {"64 sites": [[2, 4, 2], [2, 0, 2], [2, 0, -2]]}}, "run_times": ["r²SCAN relaxation, force constants and local modes, in VASP, in the small cell, on a 2×2×2 k-mesh (64 atoms): 2,795 s on 32 vCPUs (AMD EPYC).", "r²SCAN relaxation and displacements, in VASP, in the small cell (64 atoms): 1,151 s on 16 vCPUs (AMD EPYC).", "HSE06 relaxation and displacements, in VASP, in the small cell (64 atoms): 1,707 s on 32 vCPUs (AMD EPYC).", "PBEsol relaxation and displacements, in VASP, in the small cell (64 atoms): 413 s on 16 vCPUs (Intel Xeon).", "RPBE relaxation and displacements, in VASP, in the small cell (64 atoms): 430 s on 16 vCPUs (AMD EPYC).", "r²SCAN single point at another spin, in VASP, in the small cell (64 atoms): 123 s on 32 vCPUs (Intel Xeon)."]}